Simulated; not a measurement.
{"reaction": "Sn(CH3)4 + CH3C(O)OH → Sn(CH3C(O)O)(CH3)3 + CH4", "what": "Protolysis in the gas: the CH3C(O)O of CH3C(O)OH takes the place of CH3 on Sn, and that leaves with its H.", "abbreviations": {"CH3C(O)O": "acetate"}, "about": "One reaction of two uncharged molecules in the gas. The first is a precursor for atomic layer or chemical vapour deposition, a fragment of one or the product of its earlier exchanges, and the other a co-reactant, etchant, by-product or radical that it may meet. Such reactions run where doses overlap, and are only analogues of those on a surface. The reaction was listed by rule, so the same pair may react faster in another way, and its molecules may never have been made. Each is taken as a monomer, though some, such as BH3 and many of Al's, dimerise. Formulas show which atoms are joined, and no multiple bonds.", "method": {"program": "PySCF 2.15.1, in Gaussian basis sets with density fitting. Elements beyond Kr have scalar-relativistic core potentials, and lighter ones no relativity.", "search": "The learned potential OrbMol-v2 searched each molecule's shapes, conformers and spins. It sought the path from random guesses with the bonds half made, and by drawing the free molecules together, and followed each saddle down on both sides. Isomers of one complex are taken to interconvert freely.", "structures": "The lowest few forms of each molecule and the lowest path's saddles were relaxed in ωB97X-D3(BJ), in def2-TZVP with def2-SVP on C and H. So were that path's intermediates, and the reactants' complex and the deepest one where the potential binds them by over 34 kJ/mol, in one whole spin. That functional also gave the harmonic vibrations (by finite differences), the dipoles, the Mayer bond orders and the Hirshfeld charges, whose free atoms are spherical, spin-restricted Hartree–Fock ones.", "energies": "Single points on those structures in def2-TZVPD, with no counterpoise correction. ωB97M-V is the main method, and each molecule has the spin that is lowest in it. Open shells are unrestricted, and so is a singlet saddle, pair's complex or molecule with a partly filled d shell, where ωB97X-D3(BJ) finds that lower. Those states were tested for stability only in that functional, from which the others start. The d⁰ molecules of Cr, Ru and Os were tested too, unless a doubt says otherwise, but are taken as open shells only where all four functionals prefer that by 8 kJ/mol or more, since exact exchange favours it. Other singlet molecules are restricted and untested. r²SCAN has no exact exchange, and usually puts barriers too low. Spin–orbit coupling is left out, but for the levels of free O, OH and halogen atoms, which are from separate first-order PBE0 runs in our DFT code.", "CCSD(T)": "On restricted Hartree–Fock orbitals with a frozen core, in def2-TZVPP, plus MP2's change on going to def2-QZVPP. It isn't extrapolated to a complete basis. Transition metals' outer s and p shells, and the d shells of Ga to Br and In to I, are correlated in these valence bases with no counterpoise correction, which overbinds their saddles and complexes (by up to 26 kJ/mol, or 39%, in a few tests in MP2).", "thermal_terms": "Ideal gases at 1 bar, of rigid rotors with unscaled harmonic vibrations, each in one conformer. The entropy of modes under about 100 cm⁻¹ is damped by Grimme's formula. All the methods share these terms.", "rates": "Transition-state theory from the free reactants over each saddle, with Eckart's tunnelling. That is in series with their meeting, as hard spheres 5 Å across, and with the products' parting, by detailed balance with such a meeting (or for a single product, with its falling apart at kT/h). They're forward rates, in the limit of high pressure, with any complex in a steady state. An error of 10 kJ/mol changes one eightfold at 300 °C. The shared entropies' error can be tenfold too, and isn't in the spread."}, "known_errors": ["Against measurements on small molecules, ωB97M-V missed three of our five marks. Its reaction enthalpies are off by 7 kJ/mol on average (8%) in 27 cases with no transition metal, which passed, and by 20 (24%) in 14 with one, which missed. Its 16 rates of abstraction are off threefold on average, which passed. Its 12 other rates are off twentyfold, and their changes between like cases by 106%, which missed. The worst are its only two of transition metals: Ti(NMe2)4 with NH3 is ten million times too slow, for no known reason, and Fe(CO)4 with H2, which changes spin, 20,000 times too fast. Its 20 activation energies are off by 7 kJ/mol (42%), which missed. In that order CCSD(T), which lacks that Ti case, is off by 6%, 16%, elevenfold, eightfold and 21%. Four more cases have no calculated rate. Nearly all the rates are of silanes and germanes, and none is of Mo, W, Ru, Rh or Ir, nor of an exchange between centres, a silylation, an addition to an oxo or a transfer of O.", "In 47 random cases with a rate, most of them small, a separate search from other random starts gave one over ten times higher in 1 (2%), by 300,000 times, and over ten times lower in 2.", "DFT refines only the potential's lowest saddle for a stage, unless that fails. "], "molecules": {"Sn(CH3)4": {"spin": "singlet", "reacting_bonds": ["Sn–C 2.14 Å, order 1.02"], "charges_e": ["Sn +0.52"], "dipole_D": 0.0, "symmetry_number": 12}, "CH3C(O)OH": {"spin": "singlet", "reacting_bonds": ["H–O 0.97 Å, order 0.95"], "dipole_D": 1.77, "symmetry_number": 1}, "Sn(CH3C(O)O)(CH3)3": {"spin": "singlet", "reacting_bonds": ["Sn–O 2.06 Å, order 0.62; summed over that group's 2 donor atoms, 0.78"], "charges_e": ["Sn +0.59"], "dipole_D": 1.54, "symmetry_number": 1}, "CH4": {"spin": "singlet", "reacting_bonds": ["H–C 1.10 Å, order 1.00"], "dipole_D": 0.0, "symmetry_number": 12}}, "reaction_enthalpy_at_298_K_kJ_mol": {"ωB97M-V": -92.7, "PW6B95-D3(BJ)": -95.3, "PBE0-D3(BJ)": -86.5, "r²SCAN-D4": -99.0, "CCSD(T)": -92.6, "range": "12.5 kJ/mol, 13% of their mean size", "signs": "agree"}, "of_which_zero_point_kJ_mol": -3.1, "reaction_entropy_at_298_K_J_mol_K": -18.1, "ωB97M-V_reaction_free_energy_at_1_bar_kJ_mol": {"100 °C": -85.4, "200 °C": -82.8, "300 °C": -80.0, "400 °C": -77.1}, "paths": [{"whole_spin": "singlet", "tries": 128, "path": "The lowest found. A lower one may exist.", "stages": [{"saddle_between": "the reactants' complex and the products' complex, by descents on the potential, whose saddle is like this one", "imaginary_mode_cm-1": "1200i", "enthalpy_over_the_free_reactants_at_298_K_kJ_mol": {"ωB97M-V": 100.4, "PW6B95-D3(BJ)": 100.1, "PBE0-D3(BJ)": 93.5, "r²SCAN-D4": 78.1, "range": "22.3 kJ/mol, 24% of their mean size", "signs": "agree"}, "of_which_zero_point_kJ_mol": -6.4, "entropy_at_298_K_J_mol_K": -166.1, "parting": ["Sn–C 2.39 Å, order 0.57", "H–O 1.32 Å, order 0.38"], "forming": ["Sn–O 2.43 Å, order 0.31; summed over that group's 2 donor atoms, 0.34", "H–C 1.34 Å, order 0.50"], "charge_on_the_first_reactants_atoms_e": 0.19, "structure_Å": "Sn 0.00 0.00 0.00; C 0.21 1.42 -1.61; H -0.06 0.96 -2.58; H 1.23 1.82 -1.68; H -0.48 2.26 -1.43; C -1.98 -0.73 -0.19; H -2.39 -0.98 0.79; H -1.98 -1.63 -0.82; H -2.61 0.04 -0.68; C 0.70 0.99 1.74; H 0.08 0.72 2.60; H 1.73 0.67 1.94; H 0.68 2.08 1.59; C 1.81 -1.16 -1.03; H 1.73 -0.90 -2.10; H 2.37 -0.37 -0.51; H 2.47 -2.04 -0.92; C -0.27 -4.24 1.75; H 0.48 -5.02 1.56; H -0.33 -4.01 2.82; H -1.24 -4.63 1.40; C 0.07 -3.00 0.95; O 0.17 -1.89 1.52; O 0.24 -3.14 -0.31; H 0.86 -2.03 -0.66"}]}], "rates": {"°C": [100, 200, 300, 400], "log10_rate_constant_cm3_per_molecule_and_s": {"ωB97M-V": [-28.7, -25.7, -23.8, -22.3], "PW6B95-D3(BJ)": [-28.7, -25.7, -23.7, -22.3], "PBE0-D3(BJ)": [-27.7, -25.0, -23.1, -21.8], "r²SCAN-D4": [-25.6, -23.3, -21.7, -20.6], "range": [3.1, 2.4, 2.1, 1.7]}, "ωB97M-V_log10_chance_per_collision": [-19.2, -16.3, -14.4, -13.0], "ωB97M-V_limited_at_300_°C_by": "a saddle", "ωB97M-V_tunnelling_factor_at_the_highest_saddle": [2.9, 1.9, 1.5, 1.3]}, "run_times": ["search over shapes, conformers and spins, with the learned potential OrbMol-v2, 4 runs (5 to 20 atoms): 9 to 58 s each on 4 vCPUs (AMD EPYC, Intel Xeon).", "ωB97X-D3(BJ) relaxations and vibrations, and single points in four functionals, in PySCF, 2 runs (17 to 20 atoms): 384 to 1,188 s each on 8 vCPUs (AMD EPYC).", "ωB97X-D3(BJ) relaxations and vibrations, and single points in four functionals, in PySCF, 2 runs (5 to 8 atoms): 15 to 142 s each on 4 vCPUs (AMD EPYC).", "search for a reaction's path, with the learned potential OrbMol-v2, 2 runs (25 atoms): 1,178 to 1,227 s each on 16 vCPUs (AMD EPYC).", "ωB97X-D3(BJ) saddle search and vibrations, and single points in four functionals, in PySCF (25 atoms): 1,615 s on 8 vCPUs (AMD EPYC).", "CCSD(T) in a triple-zeta basis, and MP2 in that and a quadruple-zeta one, in PySCF (17 atoms): 1,463 s on 16 vCPUs (AMD EPYC).", "CCSD(T) in a triple-zeta basis, and MP2 in that and a quadruple-zeta one, in PySCF (8 atoms): 94 s on 8 vCPUs (AMD EPYC).", "CCSD(T) in a triple-zeta basis, and MP2 in that and a quadruple-zeta one, in PySCF (20 atoms): 7,081 s on 32 vCPUs (AMD EPYC).", "CCSD(T) in a triple-zeta basis, and MP2 in that and a quadruple-zeta one, in PySCF (5 atoms): 7 s on 4 vCPUs (AMD EPYC)."]}